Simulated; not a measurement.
{"reaction": "AlCl3 + GeH2 → Al(GeH2Cl)Cl2", "what": "Insertion in the gas: GeH2 inserts into the Al–Cl bond.", "about": "One reaction of two uncharged molecules in the gas. The first is a precursor for atomic layer or chemical vapour deposition, a fragment of one or the product of its earlier exchanges, and the other a co-reactant, etchant, by-product or radical that it may meet. Such reactions run where doses overlap, and are only analogues of those on a surface. The reaction was listed by rule, so the same pair may react faster in another way, and its molecules may never have been made. Each is taken as a monomer, though some, such as BH3 and many of Al's, dimerise. Formulas show which atoms are joined, and no multiple bonds.", "method": {"program": "PySCF 2.15.1, in Gaussian basis sets with density fitting. Elements beyond Kr have scalar-relativistic core potentials, and lighter ones no relativity.", "search": "The learned potential OrbMol-v2 searched each molecule's shapes, conformers and spins. It sought the path from random guesses with the bonds half made, and by drawing the free molecules together, and followed each saddle down on both sides. Isomers of one complex are taken to interconvert freely.", "structures": "The lowest few forms of each molecule and the lowest path's saddles were relaxed in ωB97X-D3(BJ), in def2-TZVP with def2-SVP on C and H. So were that path's intermediates, and the reactants' complex and the deepest one where the potential binds them by over 34 kJ/mol, in one whole spin. That functional also gave the harmonic vibrations (by finite differences), the dipoles, the Mayer bond orders and the Hirshfeld charges, whose free atoms are spherical, spin-restricted Hartree–Fock ones.", "energies": "Single points on those structures in def2-TZVPD, with no counterpoise correction. ωB97M-V is the main method, and each molecule has the spin that is lowest in it. Open shells are unrestricted, and so is a singlet saddle, pair's complex or molecule with a partly filled d shell, where ωB97X-D3(BJ) finds that lower. Those states were tested for stability only in that functional, from which the others start. The d⁰ molecules of Cr, Ru and Os were tested too, unless a doubt says otherwise, but are taken as open shells only where all four functionals prefer that by 8 kJ/mol or more, since exact exchange favours it. Other singlet molecules are restricted and untested. r²SCAN has no exact exchange, and usually puts barriers too low. Spin–orbit coupling is left out, but for the levels of free O, OH and halogen atoms, which are from separate first-order PBE0 runs in our DFT code.", "CCSD(T)": "On restricted Hartree–Fock orbitals with a frozen core, in def2-TZVPP, plus MP2's change on going to def2-QZVPP. It isn't extrapolated to a complete basis. Transition metals' outer s and p shells, and the d shells of Ga to Br and In to I, are correlated in these valence bases with no counterpoise correction, which overbinds their saddles and complexes (by up to 26 kJ/mol, or 39%, in a few tests in MP2).", "thermal_terms": "Ideal gases at 1 bar, of rigid rotors with unscaled harmonic vibrations, each in one conformer. The entropy of modes under about 100 cm⁻¹ is damped by Grimme's formula. All the methods share these terms.", "rates": "Transition-state theory from the free reactants over each saddle, with Eckart's tunnelling. That is in series with their meeting, as hard spheres 5 Å across, and with the products' parting, by detailed balance with such a meeting (or for a single product, with its falling apart at kT/h). They're forward rates, in the limit of high pressure, with any complex in a steady state. An error of 10 kJ/mol changes one eightfold at 300 °C. The shared entropies' error can be tenfold too, and isn't in the spread."}, "known_errors": ["Against measurements on small molecules, ωB97M-V missed three of our five marks. Its reaction enthalpies are off by 7 kJ/mol on average (8%) in 27 cases with no transition metal, which passed, and by 20 (24%) in 14 with one, which missed. Its 16 rates of abstraction are off threefold on average, which passed. Its 12 other rates are off twentyfold, and their changes between like cases by 106%, which missed. The worst are its only two of transition metals: Ti(NMe2)4 with NH3 is ten million times too slow, for no known reason, and Fe(CO)4 with H2, which changes spin, 20,000 times too fast. Its 20 activation energies are off by 7 kJ/mol (42%), which missed. In that order CCSD(T), which lacks that Ti case, is off by 6%, 16%, elevenfold, eightfold and 21%. Four more cases have no calculated rate. Nearly all the rates are of silanes and germanes, and none is of Mo, W, Ru, Rh or Ir, nor of an exchange between centres, a silylation, an addition to an oxo or a transfer of O.", "In 47 random cases with a rate, most of them small, a separate search from other random starts gave one over ten times higher in 1 (2%), by 300,000 times, and over ten times lower in 2.", "DFT refines only the potential's lowest saddle for a stage, unless that fails. "], "molecules": {"AlCl3": {"spin": "singlet", "reacting_bonds": ["Al–Cl 2.07 Å, order 1.27"], "charges_e": ["Al +0.54"], "dipole_D": 0.0, "symmetry_number": 6}, "GeH2": {"spin": "singlet", "dipole_D": 0.05, "symmetry_number": 2}, "Al(GeH2Cl)Cl2": {"search": "This form is from a further search, which drew its ligands' loose donor atoms to the metal. It's 16 kJ/mol under the first search's in ωB97M-V, from which the path was sought.", "spin": "singlet", "reacting_bonds": ["Al–Ge 2.41 Å, order 0.78", "Ge–Cl 2.40 Å, order 0.56"], "charges_e": ["Al +0.36", "Ge +0.22"], "dipole_D": 3.34, "symmetry_number": 1}}, "the_parted_bond_in_the_product": "Al–Cl 2.29 Å, order 0.69", "of_which_zero_point_kJ_mol": 13.0, "reaction_entropy_at_298_K_J_mol_K": -146.5, "rates": {"°C": [100, 200, 300, 400], "log10_rate_constant_cm3_per_molecule_and_s": {"ωB97M-V": [-9.5, -9.4, -9.4, -9.4], "PW6B95-D3(BJ)": [-9.5, -9.4, -9.4, -9.4], "PBE0-D3(BJ)": [-9.5, -9.4, -9.4, -9.4], "r²SCAN-D4": [-9.5, -9.4, -9.4, -9.4], "CCSD(T)": [-9.5, -9.4, -9.4, -9.4], "range": [0.0, 0.0, 0.0, 0.0]}, "ωB97M-V_log10_chance_per_collision": [0.0, 0.0, 0.0, 0.0], "ωB97M-V_limited_at_300_°C_by": "the reactants' meeting, so this is only a ceiling, and the need to line up can make the real rate far lower", "ωB97M-V_tunnelling_factor_at_the_highest_saddle": [1.0, 1.0, 1.0, 1.0]}, "doubts": ["A single product has to lose its energy in collisions, so at a reactor's low pressure the rate can be far lower, or the product may fall apart in another way.", "Some of these results are doubtful; see the notes after them."], "notes_on_the_results": {"doubts": ["Its highest saddle lies below the free reactants in electronic energy, where transition-state theory overstates the rate.", "In the product the parted bond is only 0.22 Å longer than it was, so some of it remains, as a bridge or as in a σ complex."]}, "run_times": ["search over shapes, conformers and spins, with the learned potential OrbMol-v2, 3 runs (3 to 7 atoms): 9 to 20 s each on 4 vCPUs (AMD EPYC, Intel Xeon).", "ωB97X-D3(BJ) relaxations and vibrations, and single points in four functionals, in PySCF, 2 runs (3 to 4 atoms): 19 to 68 s each on 4 vCPUs (AMD EPYC).", "ωB97X-D3(BJ) relaxations and vibrations, and single points in four functionals, in PySCF, 2 runs (7 atoms): 190 to 201 s each on 8 vCPUs (AMD EPYC).", "search for a reaction's path, with the learned potential OrbMol-v2 (7 atoms): 66 s on 16 vCPUs (Intel Xeon).", "ωB97X-D3(BJ) single points along a path, in PySCF (7 atoms): 225 s on 8 vCPUs (AMD EPYC).", "ωB97X-D3(BJ) saddle search and vibrations, and single points in four functionals, in PySCF (7 atoms): 563 s on 8 vCPUs (AMD EPYC).", "ωB97X-D3(BJ) relaxation of a complex, its vibrations, and single points in four functionals, in PySCF (7 atoms): 172 s on 8 vCPUs (AMD EPYC).", "CCSD(T) in a triple-zeta basis, and MP2 in that and a quadruple-zeta one, in PySCF, 2 runs (7 atoms): 434 to 555 s each on 8 vCPUs (AMD EPYC).", "CCSD(T) in a triple-zeta basis, and MP2 in that and a quadruple-zeta one, in PySCF, 2 runs (3 to 4 atoms): 7 to 81 s each on 4 vCPUs (AMD EPYC).", "search for forms with a further donor on the metal, with the learned potential OrbMol-v2 (7 atoms): 25 s on 8 vCPUs (AMD EPYC)."]}